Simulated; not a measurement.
{"reaction": "VOCl3 + HN(CH3)2 → VO(N(CH3)2)Cl2 + HCl", "what": "Protolysis in the gas: the N(CH3)2 of HN(CH3)2 takes the place of Cl on V, and that leaves with its H.", "about": "One reaction of two uncharged molecules in the gas. The first is a precursor for atomic layer or chemical vapour deposition, a fragment of one or the product of its earlier exchanges, and the other a co-reactant, etchant, by-product or radical that it may meet. Such reactions run where doses overlap, and are only analogues of those on a surface. The reaction was listed by rule, so the same pair may react faster in another way, and its molecules may never have been made. Each is taken as a monomer, though some, such as BH3 and many of Al's, dimerise. Formulas show which atoms are joined, and no multiple bonds.", "method": {"program": "PySCF 2.15.1, in Gaussian basis sets with density fitting. Elements beyond Kr have scalar-relativistic core potentials, and lighter ones no relativity.", "search": "The learned potential OrbMol-v2 searched each molecule's shapes, conformers and spins. It sought the path from random guesses with the bonds half made, and by drawing the free molecules together, and followed each saddle down on both sides. Isomers of one complex are taken to interconvert freely.", "structures": "The lowest few forms of each molecule and the lowest path's saddles were relaxed in ωB97X-D3(BJ), in def2-TZVP with def2-SVP on C and H. So were that path's intermediates, and the reactants' complex and the deepest one where the potential binds them by over 34 kJ/mol, in one whole spin. That functional also gave the harmonic vibrations (by finite differences), the dipoles, the Mayer bond orders and the Hirshfeld charges, whose free atoms are spherical, spin-restricted Hartree–Fock ones.", "energies": "Single points on those structures in def2-TZVPD, with no counterpoise correction. ωB97M-V is the main method, and each molecule has the spin that is lowest in it. Open shells are unrestricted, and so is a singlet saddle, pair's complex or molecule with a partly filled d shell, where ωB97X-D3(BJ) finds that lower. Those states were tested for stability only in that functional, from which the others start. The d⁰ molecules of Cr, Ru and Os were tested too, unless a doubt says otherwise, but are taken as open shells only where all four functionals prefer that by 8 kJ/mol or more, since exact exchange favours it. Other singlet molecules are restricted and untested. r²SCAN has no exact exchange, and usually puts barriers too low. Spin–orbit coupling is left out, but for the levels of free O, OH and halogen atoms, which are from separate first-order PBE0 runs in our DFT code.", "CCSD(T)": "On restricted Hartree–Fock orbitals with a frozen core, in def2-TZVPP, plus MP2's change on going to def2-QZVPP. It isn't extrapolated to a complete basis. Transition metals' outer s and p shells, and the d shells of Ga to Br and In to I, are correlated in these valence bases with no counterpoise correction, which overbinds their saddles and complexes (by up to 26 kJ/mol, or 39%, in a few tests in MP2).", "thermal_terms": "Ideal gases at 1 bar, of rigid rotors with unscaled harmonic vibrations, each in one conformer. The entropy of modes under about 100 cm⁻¹ is damped by Grimme's formula. All the methods share these terms.", "rates": "Transition-state theory from the free reactants over each saddle, with Eckart's tunnelling. That is in series with their meeting, as hard spheres 5 Å across, and with the products' parting, by detailed balance with such a meeting (or for a single product, with its falling apart at kT/h). They're forward rates, in the limit of high pressure, with any complex in a steady state. An error of 10 kJ/mol changes one eightfold at 300 °C. The shared entropies' error can be tenfold too, and isn't in the spread."}, "known_errors": ["Against measurements on small molecules, ωB97M-V missed three of our five marks. Its reaction enthalpies are off by 7 kJ/mol on average (8%) in 27 cases with no transition metal, which passed, and by 20 (24%) in 14 with one, which missed. Its 16 rates of abstraction are off threefold on average, which passed. Its 12 other rates are off twentyfold, and their changes between like cases by 106%, which missed. The worst are its only two of transition metals: Ti(NMe2)4 with NH3 is ten million times too slow, for no known reason, and Fe(CO)4 with H2, which changes spin, 20,000 times too fast. Its 20 activation energies are off by 7 kJ/mol (42%), which missed. In that order CCSD(T), which lacks that Ti case, is off by 6%, 16%, elevenfold, eightfold and 21%. Four more cases have no calculated rate. Nearly all the rates are of silanes and germanes, and none is of Mo, W, Ru, Rh or Ir, nor of an exchange between centres, a silylation, an addition to an oxo or a transfer of O.", "In 47 random cases with a rate, most of them small, a separate search from other random starts gave one over ten times higher in 1 (2%), by 300,000 times, and over ten times lower in 2.", "DFT refines only the potential's lowest saddle for a stage, unless that fails. "], "molecules": {"VOCl3": {"spin": "singlet", "reacting_bonds": ["V–Cl 2.12 Å, order 1.12"], "charges_e": ["V +0.45"], "dipole_D": 0.34, "symmetry_number": 3}, "HN(CH3)2": {"spin": "singlet", "reacting_bonds": ["H–N 1.01 Å, order 0.98"], "dipole_D": 1.07, "symmetry_number": 1}, "VO(N(CH3)2)Cl2": {"spin": "singlet", "reacting_bonds": ["V–N 1.77 Å, order 1.24"], "charges_e": ["V +0.45"], "dipole_D": 4.99, "symmetry_number": 1}, "HCl": {"spin": "singlet", "reacting_bonds": ["H–Cl 1.28 Å, order 0.99"], "dipole_D": 1.26, "symmetry_number": 1}}, "reaction_enthalpy_at_298_K_kJ_mol": {"ωB97M-V": -23.2, "PW6B95-D3(BJ)": -18.0, "PBE0-D3(BJ)": -19.5, "r²SCAN-D4": -17.5, "CCSD(T)": -35.7, "range": "18.2 kJ/mol, 80% of their mean size", "signs": "agree"}, "of_which_zero_point_kJ_mol": -12.0, "reaction_entropy_at_298_K_J_mol_K": -17.7, "ωB97M-V_reaction_free_energy_at_1_bar_kJ_mol": {"100 °C": -16.3, "200 °C": -14.3, "300 °C": -12.4, "400 °C": -10.7}, "paths": [{"whole_spin": "singlet", "tries": 128, "path": "The lowest found. A lower one may exist.", "stages": [{"saddle_between": "the reactants' complex and the products' complex, by descents on the potential, whose saddle is like this one", "imaginary_mode_cm-1": "972i", "enthalpy_over_the_free_reactants_at_298_K_kJ_mol": {"ωB97M-V": 36.0, "PW6B95-D3(BJ)": 38.7, "PBE0-D3(BJ)": 24.7, "r²SCAN-D4": 19.2, "CCSD(T)": 31.9, "range": "19.5 kJ/mol, 65% of their mean size", "signs": "agree"}, "of_which_zero_point_kJ_mol": -11.8, "entropy_at_298_K_J_mol_K": -160.1, "parting": ["V–Cl 2.98 Å, order 0.33", "H–N 1.35 Å, order 0.30"], "forming": ["V–N 1.90 Å, order 0.89", "H–Cl 1.49 Å, order 0.64"], "charge_on_the_first_reactants_atoms_e": -0.25, "structure_Å": "V 0.00 0.00 0.00; Cl -0.82 -1.07 1.68; Cl 0.93 2.22 -1.76; Cl -1.45 -0.28 -1.56; O 1.36 -0.65 -0.27; C -0.92 2.28 1.33; H -0.76 3.37 1.40; H -1.70 2.11 0.58; H -1.25 1.89 2.30; N 0.33 1.63 0.91; H 0.69 2.13 -0.29; C 1.43 1.74 1.86; H 1.20 1.18 2.78; H 1.60 2.80 2.11; H 2.35 1.33 1.41"}], "lowest_complexes_found": [{"what": "the reactants' complex", "enthalpy_over_the_free_reactants_at_298_K_kJ_mol": {"ωB97M-V": -79.3, "PW6B95-D3(BJ)": -76.5, "PBE0-D3(BJ)": -78.1, "r²SCAN-D4": -76.9, "range": "2.8 kJ/mol, 4% of their mean size", "signs": "agree"}, "entropy_at_298_K_J_mol_K": -171.9, "parting": ["V–Cl 2.23 Å, order 0.97", "H–N 1.02 Å, order 0.94"], "forming": ["V–N 2.20 Å, order 0.51", "H–Cl 2.48 Å, order 0.03"], "charge_on_the_first_reactants_atoms_e": -0.28}]}], "rates": {"°C": [100, 200, 300, 400], "log10_rate_constant_cm3_per_molecule_and_s": {"ωB97M-V": [-19.6, -18.5, -17.8, -17.2], "PW6B95-D3(BJ)": [-20.0, -18.8, -18.0, -17.4], "PBE0-D3(BJ)": [-18.0, -17.3, -16.7, -16.3], "r²SCAN-D4": [-17.3, -16.7, -16.2, -15.9], "CCSD(T)": [-19.1, -18.1, -17.4, -16.9], "range": [2.7, 2.1, 1.8, 1.5]}, "ωB97M-V_log10_chance_per_collision": [-10.2, -9.1, -8.4, -7.9], "ωB97M-V_limited_at_300_°C_by": "a saddle", "ωB97M-V_tunnelling_factor_at_the_highest_saddle": [1.9, 1.5, 1.3, 1.2]}, "run_times": ["search over shapes, conformers and spins, with the learned potential OrbMol-v2, 4 runs (2 to 13 atoms): 10 to 43 s each on 4 vCPUs (AMD EPYC, Intel Xeon).", "ωB97X-D3(BJ) relaxations and vibrations, and single points in four functionals, in PySCF, 2 runs (5 to 13 atoms): 162 to 841 s each on 8 vCPUs (AMD EPYC).", "ωB97X-D3(BJ) relaxations and vibrations, and single points in four functionals, in PySCF, 2 runs (2 to 10 atoms): 8 to 95 s each on 4 vCPUs (AMD EPYC).", "search for a reaction's path, with the learned potential OrbMol-v2, 2 runs (15 atoms): 277 to 416 s each on 16 vCPUs (AMD EPYC).", "ωB97X-D3(BJ) saddle search and vibrations, and single points in four functionals, in PySCF (15 atoms): 1,325 s on 8 vCPUs (AMD EPYC).", "ωB97X-D3(BJ) relaxation of a complex, its vibrations, and single points in four functionals, in PySCF (15 atoms): 1,692 s on 8 vCPUs (AMD EPYC).", "CCSD(T) in a triple-zeta basis, and MP2 in that and a quadruple-zeta one, in PySCF (15 atoms): 4,707 s on 32 vCPUs (Intel Xeon).", "CCSD(T) in a triple-zeta basis, and MP2 in that and a quadruple-zeta one, in PySCF (5 atoms): 396 s on 8 vCPUs (AMD EPYC).", "CCSD(T) in a triple-zeta basis, and MP2 in that and a quadruple-zeta one, in PySCF, 2 runs (2 to 10 atoms): 4 to 91 s each on 4 vCPUs (AMD EPYC).", "CCSD(T) in a triple-zeta basis, and MP2 in that and a quadruple-zeta one, in PySCF (13 atoms): 2,372 s on 16 vCPUs (AMD EPYC)."]}